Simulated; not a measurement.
{"formula": "CsNpF8", "space_group": "P4/nmm", "property": "Bader charges", "method": {"name": "r²SCAN, with Bader's analysis of the density", "program": "our DFT code", "known_error": "In our tests on over 100 crystals, our DFT code's and VASP's mean charges of an element differed by 0.01 e in the median, and by about 0.3 e at most, in perchlorates, where our DFT code's match a calculation with all the electrons."}, "notes": ["A Bader charge is not an oxidation state: in a salt it's usually smaller, and in an alloy it also counts how the atoms share the space.", "Our own script averages the atoms' charges, and gives any maximum of the density on a bond between two like atoms of a non-metal or metalloid to those atoms.", "The values leave out spin–orbit coupling.", "The remaining notes are on the crystal's structure and ground state.", "Where empty 5f levels set the gap, that in r²SCAN can be far narrower than a hybrid functional's, and we haven't tested it against measurement.", "With spin–orbit coupling a gap in r²SCAN is usually too narrow, so it needn't be nearer the real one than the gap without."], "values": {"mean_charges_e": {"Cs": 0.98, "Np": 3.3, "F": -0.54}, "mean_basin_volumes_Å3": {"Cs": 34.2, "Np": 12.1, "F": 15.4}}, "structure": {"origin_choice": 2, "cell": {"a": 7.893, "c": 5.493}, "sites": [["Cs", "2a", 0.75, 0.25, 0], ["Np", "2c", 0.25, 0.25, 0.3991], ["F", "8i", 0.25, 0.0317, 0.6044], ["F", "8j", 0.0964, 0.0964, 0.1866]], "relaxed_in": "r²SCAN", "starting_structure": "a guess, made by putting other elements into another crystal's structure, and relaxing or resizing it with learned potentials"}, "ground_state": {"method": "r²SCAN", "program": "our DFT code", "energy_above_hull_meV_per_atom": 0, "magnetic_order": "none"}, "run_times": {"this_property": ["Our DFT code, r²SCAN single point with Bader charges (20 atoms, 175 k-points): 62 s on 4 vCPUs (Intel Xeon)."]}}